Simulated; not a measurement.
{"material": "I4/mmm Mn₂Au(001) on R-3c FeBO₃(10-14)", "family": "metals on semiconductors and insulators", "design": {"substrate": "FeBO3", "film": "Mn2Au", "fit": 1}, "method": "One abrupt interface between two stoichiometric slabs in vacuum, at 0 K, with the film strained to the substrate. Indices are on the axes of each space group's standard setting. Each crystal was relaxed beforehand in r²SCAN+rVV10 in VASP. The learned potential PET-MAD ranked its faces and endings, and with D3 chose the arrangement, and but for magnetic metals and some other magnets set the film's thinning and inner displacements and each slab's far face, which DFT holds as they are. r²SCAN+rVV10 in our DFT code (PAW, 480 eV, dipole correction) relaxed up to 6 Å on each side of the interface, and the same atoms of each slab alone, for up to three pairs of endings. The values are those of the pair with the highest work of separation less the cost of its two cuts, which is the potential's less what the bare slabs gain in DFT. Band edges are those of the unstrained bulk crystals in HSE06, plus any spin–orbit shift from r²SCAN in VASP, lined up by the atoms' potentials in each slab's middle, and followed to the interface along any field there.", "check_against_measurements": {"summary": "The barriers were compared with published measurements on 249 pairs, whatever face was measured and with a pair's two barriers related by its measured gap, and were 0.45 eV off for electrons and 0.53 for holes (root mean square), with the largest misses on wide gaps. Their differences between two substrates under one metal beat predicting none, though for electrons only narrowly without the gaps of over 5 eV, but those between two metals on one substrate didn't: they were 0.44 eV off against 0.38, though 70% of those measured at 0.2 eV or more had the right sign. The works were compared with those of 62 pairs, mostly from liquid drops on ceramics or glass and then raised by 28% (the median by which the solid metals' calculated surface energies exceed their liquids' measured surface tensions), and were 0.76 J/m² too high on average, most of all on nitrides, SiC and diamond, and their differences were worse than predicting none (1.04 against 0.54 J/m²). The dipole is unchecked. Where two metals' barriers were calculated to differ by 0.65 eV or more, the measured difference was typically a third of that, so a ranking of metals is the calculation's, and may not hold in real contacts. The 25 electron barriers that were calculated at 0.6 eV or less, with 1.5 eV or more for holes, were 0.5 eV too low on average. About a fifth of the library was added after this comparison: most of its magnets, ordered alloys and semimetals, every crystal of over 24 atoms, and those with Pr, Nd or a noble gas. Eleven electron barriers with those metals, seven of them Cr's, were then 0.77 eV off, or 0.43 without Cr on BN, which was 2.2 eV too low. Three more were stopped unfinished.", "properties": {"electron barrier": {"bar": "missed, with an error in a change of substrate of 0.63 eV, against a bar of 0.40 and 1.31 for predicting no change", "least_change_taken_as_resolved": "0.65 eV"}, "hole barrier": {"bar": "missed, with an error in a change of substrate of 0.80 eV, against a bar of 0.40 and 1.71 for predicting no change", "least_change_taken_as_resolved": "0.8 eV"}}, "failed": {"a barrier's change between two metals on one substrate": "an error of 0.44 eV, against a bar of 0.40 and 0.38 for predicting no change", "work of separation": "an error in a change of 1.04 J/m², against a bar of 0.45 and 0.54 for predicting no change"}}, "known_limit": "Against measurements of liquid metals on crystals with a gap, this method's works of separation did worse than predicting no change. They are those of ideal, clean faces, and can be many times the measured ones, above all on diamond, SiC and nitrides. Our DFT code often warns that a k-mesh, which is shifted off Γ, lacks the crystal's symmetry. For 107 bulk crystals with that warning, the HSE06 gaps were within 0.1 eV of VASP's. Its effect on the slabs is untested.", "warnings": ["r²SCAN often makes a magnetic metal's moments too large, as it may Mn₂Au's.", "HSE06 can miss a magnet's gap by over 1 eV. It makes those of iron(III)'s and chromium(III)'s oxides too wide, and those of manganese(II)'s compounds too narrow.", "Only one relative direction of the two magnets' spins was tried.", "Nothing tests how far the two crystals would react in time, or whether this interface could be grown. Other faces, endings or oxygen contents can give very different values."], "caution": "Some of these results are doubtful; see the notes after them.", "substrate": {"formula": "FeBO3", "space_group": "R-3c", "lattice_lengths_A": [4.614, 4.614, 14.378], "face": "(10-14)", "cells_in_the_ending": 1, "outer_planes_before_relaxing": "O₂, Fe₂B₂O₂ at 0.8 Å, O₂ at 1.6 Å, O₂ at 2.7 Å", "on_the_relaxed_bare_face": "each element's outermost atom lies at a depth of 0.0 Å for O, 0.7 Å for B and 0.9 Å for Fe", "space_group_note": "The group is that without the spins. The cell was relaxed in a magnetic order of lower symmetry.", "hse06_gap_eV": 3.73, "r2scan_rvv10_gap_without_spin_orbit_coupling_eV": 1.78, "spin_orbit_coupling_included": false, "bare_ionisation_energy_eV": 8.47, "bare_electron_affinity_eV": 4.74}, "film": {"formula": "Mn2Au", "space_group": "I4/mmm", "lattice_lengths_A": [3.306, 3.306, 8.453], "face": "(001)", "cells_in_the_ending": 1, "outer_planes_before_relaxing": "Mn, Mn at 1.4 Å, Au at 2.8 Å", "on_the_relaxed_bare_face": "each element's outermost atom lies at a depth of 0.0 Å for Mn and 2.8 Å for Au", "space_group_note": "The group is that without the spins. The cell was relaxed in a magnetic order of lower symmetry.", "note": "The lattice lengths are the unstrained crystal's, and the bare levels the strained film's.", "bare_work_function_eV": 3.96}, "fit": "6 cells of Mn₂Au(001) on 2 of FeBO₃(10-14), with [1-10] along [1-210], in 66.1 Å² and 194 atoms; the film is strained by +2.2% and −1.3% in the plane and −0.5% along its normal", "values": {"electron_barrier_eV": 1.01, "hole_barrier_eV": 2.73, "work_of_separation_J_per_m2": 1.87, "shortest_distance_across_A": 1.86, "interface_dipole_eV": -1.79}, "standard_errors": {}, "definitions": {"electron_barrier_eV": "The substrate's conduction edge less the Fermi level.", "hole_barrier_eV": "The Fermi level less the substrate's valence edge.", "work_of_separation_J_per_m2": "The energy to part the interface into two relaxed slabs, with the film still strained.", "shortest_distance_across_A": "The shortest distance between an atom of the substrate and one of the film.", "interface_dipole_eV": "How far joining raises the film's levels against the substrate's, from where a common vacuum level puts them."}, "search": ["the learned potential PET-MAD, with D3's dispersion, relaxed 32 placings of 2 pairs of endings, and has a work of separation of 2.37 J/m² for this one", "FeBO₃ ends, before relaxing and in one cell of its face, in O₂, Fe₂B₂O₂ at 0.8 Å, O₂ at 1.6 Å, O₂ at 2.7 Å", "Mn₂Au ends, before relaxing and in one cell of its face, in Mn, Mn at 1.4 Å, Au at 2.8 Å", "the potential has no spin, and was given Ga in place of Fe and V in place of Mn", "in the search, magnetic Mn₂Au kept its bulk's structure throughout"], "other_endings": ["in the same DFT with Mn₂Au ending in Au, Mn at 1.4 Å, Mn at 2.8 Å, which ranks 0.87 J/m² behind: electron barrier 1.06 eV, hole barrier 2.67 eV, dipole −1.17 eV and work of separation 0.99 J/m², with a bare work function of 4.62 eV for Mn₂Au and Au–O nearest across (its joined cell's furthest atom, of O, moved 0.36 Å)"], "bonding": "shortest distance across 1.86 Å (Mn–O, the film's atom first); contacts within 1.17 times their covalent radii and 0.7 Å of both atoms' shortest: Mn–O 13.6 per nm² at 1.86–2.27 Å", "magnetism": ["bulk FeBO₃ is antiferromagnetic, with 4.1 µB on Fe, which came lowest from 6 collinear starts in VASP's r²SCAN before it was relaxed, by 56 meV for each magnetic atom; longer and non-collinear orders weren't tried, and the real crystal's may differ", "in our DFT code's spheres, which differ from VASP's, its magnetic atoms nearest the interface have 3.2 to 3.5 µB on Fe, against 3.8 µB on Fe at the bare face; inside the slab they have 3.9 µB on Fe", "FeBO₃'s cells are counted as magnetic ones, and its slab's moments needn't cancel", "bulk Mn₂Au is antiferromagnetic, with 4.0 µB on Mn, which came lowest from 8 collinear starts in VASP's r²SCAN before it was relaxed, by 216 meV for each magnetic atom; longer and non-collinear orders weren't tried, and the real crystal's may differ", "in our DFT code's spheres, which differ from VASP's, its magnetic atoms nearest the interface have 3.1 to 3.7 µB on Mn, against 4.2 µB on Mn at the bare face; inside the slab they have 3.9 to 4.0 µB on Mn", "Mn₂Au's cells are counted as magnetic ones, and its slab's moments needn't cancel", "with spins started as in the bulk, the joined cell has −2.9 µB, and its parts 0.8"], "moments_of_the_structures_atoms_bohr_magnetons": [-0.13, 0.13, 3.74, -3.74, 0.0, -0.0, -0.01, 0.01, 0.02, -0.02, 0.03, -0.03, 3.88, -3.88, -0.0, 0.0, -0.0, 0.0, 0.0, -0.0, -0.0, 0.0, 3.89, -3.89, 0.0, -0.0, 0.0, -0.0, 0.0, -0.0, -0.0, 0.0, 3.92, -3.92, -0.0, 0.0, 0.0, 0.0, 0.0, -0.0, -0.0, 0.0, 3.91, -3.91, 0.0, -0.0, 0.0, -0.0, 0.01, -0.01, 0.0, 0.0, 3.88, -3.88, -0.0, 0.0, 0.01, -0.01, -0.03, 0.01, -0.0, -0.01, 3.33, -3.21, 0.0, 0.0, -0.02, 0.03, -0.02, 0.05, -0.13, 0.13, 3.74, -3.74, 0.0, -0.0, -0.01, 0.01, 0.02, -0.02, 0.03, -0.03, 3.88, -3.88, -0.0, 0.0, -0.0, 0.0, 0.0, -0.0, -0.0, 0.0, 3.89, -3.89, 0.0, -0.0, 0.0, -0.0, 0.0, -0.0, -0.0, 0.0, 3.92, -3.92, -0.0, 0.0, 0.0, -0.0, 0.0, -0.0, -0.0, 0.0, 3.92, -3.92, 0.0, 0.0, -0.0, -0.0, 0.01, -0.0, 0.0, 0.01, 3.87, -3.86, -0.0, 0.0, 0.0, -0.0, -0.03, 0.02, -0.01, -0.0, 3.39, -3.54, 0.0, 0.0, 0.02, 0.01, 0.04, 0.04, -0.08, -4.05, 3.97, -0.0, -3.95, 3.92, -0.01, -4.01, 3.54, -0.08, -4.05, 3.97, -0.0, -3.95, 3.91, -0.01, -4.03, 3.12, -0.08, -4.05, 3.97, -0.0, -3.96, 3.92, -0.01, -4.06, 3.41, -0.08, -4.05, 3.97, -0.0, -3.94, 3.89, -0.02, -4.04, 3.61, -0.08, -4.05, 3.97, -0.0, -3.95, 3.88, -0.02, -3.97, 3.62, -0.08, -4.05, 3.97, -0.01, -3.98, 3.96, -0.01, -3.84, 3.71], "structure": {"cell_A": [[4.614, 0.0, 0.0], [0.0, 14.332, 0.0], [0.0, 0.0, 44.8]], "symbols": "O O Fe Fe B B O O O O O O Fe Fe B B O O O O O O Fe Fe B B O O O O O O Fe Fe B B O O O O O O Fe Fe B B O O O O O O Fe Fe B B O O O O O O Fe Fe B B O O O O O O Fe Fe B B O O O O O O Fe Fe B B O O O O O O Fe Fe B B O O O O O O Fe Fe B B O O O O O O Fe Fe B B O O O O O O Fe Fe B B O O O O O O Fe Fe B B O O O O Au Mn Mn Au Mn Mn Au Mn Mn Au Mn Mn Au Mn Mn Au Mn Mn Au Mn Mn Au Mn Mn Au Mn Mn Au Mn Mn Au Mn Mn Au Mn Mn Au Mn Mn Au Mn Mn Au Mn Mn Au Mn Mn Au Mn Mn Au Mn Mn", "substrate_atoms": 140, "positions_from_the_learned_potential_A": [[1.5, 4.49, 7.29], [3.11, 0.9, 7.29], [4.53, 0.07, 8.18], [0.09, 3.65, 8.17], [2.39, 1.81, 7.96], [2.23, 5.39, 7.96], [0.98, 1.83, 7.94], [3.63, 5.41, 7.93], [3.05, 2.76, 8.8], [1.57, 6.35, 8.79], [3.91, 0.35, 9.97], [0.71, 3.93, 9.97], [2.33, 3.04, 10.67], [2.28, 6.63, 10.67], [4.61, 4.84, 10.72], [0.0, 1.26, 10.72], [3.24, 4.85, 10.67], [1.38, 1.27, 10.67], [0.69, 5.75, 11.49], [3.92, 2.17, 11.49], [1.62, 3.35, 12.52], [3.0, 6.94, 12.52], [0.0, 6.03, 13.32], [0.0, 2.45, 13.32], [2.31, 0.66, 13.32], [2.31, 4.24, 13.32], [0.93, 0.66, 13.32], [3.69, 4.24, 13.32], [3.0, 1.55, 14.12], [1.62, 5.13, 14.12], [3.92, 6.32, 15.19], [0.69, 2.74, 15.19], [2.31, 1.84, 15.99], [2.31, 5.42, 15.99], [0.0, 3.63, 15.99], [0.0, 0.05, 15.99], [3.24, 3.63, 15.99], [1.38, 0.05, 15.99], [0.69, 4.52, 16.79], [3.92, 0.93, 16.79], [1.62, 2.13, 17.86], [3.0, 5.71, 17.86], [0.0, 4.81, 18.66], [0.0, 1.23, 18.66], [2.31, 6.6, 18.66], [2.31, 3.02, 18.66], [0.93, 6.6, 18.66], [3.69, 3.02, 18.66], [3.0, 0.32, 19.46], [1.62, 3.9, 19.46], [3.93, 5.1, 20.5], [0.68, 1.47, 20.51], [2.32, 0.6, 21.28], [2.3, 4.24, 21.17], [4.59, 2.37, 21.25], [0.01, 6.01, 21.28], [3.22, 2.37, 21.35], [1.39, 5.99, 21.3], [0.67, 3.31, 21.99], [3.94, 6.88, 22.09], [1.6, 0.99, 23.19], [2.87, 4.46, 23.04], [4.48, 3.68, 23.64], [0.06, 0.08, 24.02], [2.2, 5.36, 23.83], [2.12, 1.94, 24.02], [0.84, 5.35, 23.93], [3.46, 2.07, 24.28], [2.94, 6.25, 24.54], [1.29, 2.86, 24.63], [1.5, 11.65, 7.29], [3.11, 8.07, 7.29], [4.53, 7.23, 8.18], [0.09, 10.82, 8.17], [2.39, 8.98, 7.96], [2.23, 12.56, 7.96], [0.98, 9.0, 7.94], [3.63, 12.58, 7.93], [3.05, 9.93, 8.8], [1.57, 13.51, 8.79], [3.91, 7.51, 9.97], [0.71, 11.09, 9.97], [2.33, 10.21, 10.67], [2.28, 13.79, 10.67], [4.61, 12.01, 10.72], [0.0, 8.43, 10.72], [3.24, 12.02, 10.67], [1.38, 8.43, 10.67], [0.69, 12.91, 11.49], [3.92, 9.33, 11.49], [1.62, 10.52, 12.52], [3.0, 14.1, 12.52], [0.0, 13.2, 13.32], [0.0, 9.62, 13.32], [2.31, 7.82, 13.32], [2.31, 11.41, 13.32], [0.93, 7.82, 13.32], [3.69, 11.41, 13.32], [3.0, 8.71, 14.12], [1.62, 12.3, 14.12], [3.92, 13.49, 15.19], [0.69, 9.91, 15.19], [2.31, 9.0, 15.99], [2.31, 12.59, 15.99], [0.0, 10.8, 15.99], [0.0, 7.21, 15.99], [3.24, 10.8, 15.99], [1.38, 7.21, 15.99], [0.69, 11.68, 16.79], [3.92, 8.1, 16.79], [1.62, 9.3, 17.86], [3.0, 12.88, 17.86], [-0.0, 11.97, 18.66], [0.0, 8.39, 18.66], [2.31, 13.77, 18.66], [2.31, 10.18, 18.66], [0.93, 13.77, 18.66], [3.69, 10.18, 18.66], [3.0, 7.49, 19.46], [1.62, 11.07, 19.46], [3.93, 12.31, 20.58], [0.7, 8.7, 20.52], [2.34, 7.81, 21.23], [2.31, 11.39, 21.27], [0.01, 9.6, 21.3], [4.61, 13.18, 21.39], [3.25, 9.61, 21.29], [1.38, 13.18, 21.4], [0.72, 10.48, 22.13], [3.92, 14.07, 22.22], [1.67, 8.06, 23.07], [3.01, 11.64, 23.18], [0.03, 10.69, 23.95], [0.07, 7.23, 23.93], [2.29, 12.24, 24.16], [2.38, 8.88, 23.88], [0.94, 12.46, 24.11], [3.75, 8.94, 23.81], [2.84, 12.55, 25.4], [1.73, 9.68, 24.81], [3.39, 1.36, 37.51], [1.08, 1.36, 36.09], [3.39, 1.36, 34.73], [1.08, 1.36, 33.31], [3.39, 1.36, 31.89], [1.08, 1.36, 30.52], [3.39, 1.36, 29.1], [1.08, 1.36, 27.68], [3.39, 1.36, 26.31], [3.39, 6.13, 37.51], [1.08, 6.13, 36.09], [3.39, 6.13, 34.73], [1.08, 6.13, 33.31], [3.39, 6.13, 31.89], [1.08, 6.13, 30.52], [3.39, 6.13, 29.1], [1.08, 6.13, 27.68], [3.39, 6.13, 26.31], [1.08, 3.74, 37.51], [3.39, 3.74, 36.09], [1.08, 3.74, 34.73], [3.39, 3.74, 33.31], [1.08, 3.74, 31.89], [3.39, 3.74, 30.52], [1.08, 3.74, 29.1], [3.39, 3.74, 27.68], [1.08, 3.74, 26.31], [3.39, 10.91, 37.51], [1.08, 10.91, 36.09], [3.39, 10.91, 34.73], [1.08, 10.91, 33.31], [3.39, 10.91, 31.89], [1.08, 10.91, 30.52], [3.39, 10.91, 29.1], [1.08, 10.91, 27.68], [3.39, 10.91, 26.31], [1.08, 8.52, 37.51], [3.39, 8.52, 36.09], [1.08, 8.52, 34.73], [3.39, 8.52, 33.31], [1.08, 8.52, 31.89], [3.39, 8.52, 30.52], [1.08, 8.52, 29.1], [3.39, 8.52, 27.68], [1.08, 8.52, 26.31], [1.08, 13.3, 37.51], [3.39, 13.3, 36.09], [1.08, 13.3, 34.73], [3.39, 13.3, 33.31], [1.08, 13.3, 31.89], [3.39, 13.3, 30.52], [1.08, 13.3, 29.1], [3.39, 13.3, 27.68], [1.08, 13.3, 26.31]], "relaxed_positions_A": [[1.5, 4.49, 7.29], [3.11, 0.9, 7.29], [4.53, 0.07, 8.18], [0.09, 3.65, 8.17], [2.39, 1.81, 7.96], [2.23, 5.39, 7.96], [0.98, 1.83, 7.94], [3.63, 5.41, 7.93], [3.05, 2.76, 8.8], [1.57, 6.35, 8.79], [3.91, 0.35, 9.97], [0.71, 3.93, 9.97], [2.33, 3.04, 10.67], [2.28, 6.63, 10.67], [4.61, 4.84, 10.72], [0.0, 1.26, 10.72], [3.24, 4.85, 10.67], [1.38, 1.27, 10.67], [0.69, 5.75, 11.49], [3.92, 2.17, 11.49], [1.62, 3.35, 12.52], [3.0, 6.94, 12.52], [0.0, 6.03, 13.32], [0.0, 2.45, 13.32], [2.31, 0.66, 13.32], [2.31, 4.24, 13.32], [0.93, 0.66, 13.32], [3.69, 4.24, 13.32], [3.0, 1.55, 14.12], [1.62, 5.13, 14.12], [3.92, 6.32, 15.19], [0.69, 2.74, 15.19], [2.31, 1.84, 15.99], [2.31, 5.42, 15.99], [0.0, 3.63, 15.99], [0.0, 0.05, 15.99], [3.24, 3.63, 15.99], [1.38, 0.05, 15.99], [0.69, 4.52, 16.79], [3.92, 0.93, 16.79], [1.62, 2.13, 17.86], [3.0, 5.71, 17.86], [0.0, 4.81, 18.66], [0.0, 1.23, 18.66], [2.31, 6.6, 18.66], [2.31, 3.02, 18.66], [0.93, 6.6, 18.66], [3.69, 3.02, 18.66], [3.0, 0.32, 19.46], [1.62, 3.9, 19.46], [3.93, 5.09, 20.53], [0.69, 1.5, 20.54], [2.31, 0.6, 21.31], [2.31, 4.19, 21.31], [4.64, 2.39, 21.34], [-0.0, 5.99, 21.32], [3.27, 2.38, 21.42], [1.37, 5.99, 21.4], [0.75, 3.26, 22.12], [3.91, 6.88, 22.1], [1.68, 0.88, 23.26], [2.98, 4.45, 23.22], [4.56, 3.58, 23.93], [0.06, -0.0, 23.9], [2.35, 5.34, 24.04], [2.24, 1.75, 24.13], [1.0, 5.34, 24.22], [3.61, 1.64, 24.47], [3.13, 6.23, 24.76], [1.51, 2.68, 24.8], [1.5, 11.65, 7.29], [3.11, 8.07, 7.29], [4.53, 7.23, 8.18], [0.09, 10.82, 8.17], [2.39, 8.98, 7.96], [2.23, 12.56, 7.96], [0.98, 9.0, 7.94], [3.63, 12.58, 7.93], [3.05, 9.93, 8.8], [1.57, 13.51, 8.79], [3.91, 7.51, 9.97], [0.71, 11.09, 9.97], [2.33, 10.21, 10.67], [2.28, 13.79, 10.67], [4.61, 12.01, 10.72], [0.0, 8.43, 10.72], [3.24, 12.02, 10.67], [1.38, 8.43, 10.67], [0.69, 12.91, 11.49], [3.92, 9.33, 11.49], [1.62, 10.52, 12.52], [3.0, 14.1, 12.52], [0.0, 13.2, 13.32], [0.0, 9.62, 13.32], [2.31, 7.82, 13.32], [2.31, 11.41, 13.32], [0.93, 7.82, 13.32], [3.69, 11.41, 13.32], [3.0, 8.71, 14.12], [1.62, 12.3, 14.12], [3.92, 13.49, 15.19], [0.69, 9.91, 15.19], [2.31, 9.0, 15.99], [2.31, 12.59, 15.99], [0.0, 10.8, 15.99], [0.0, 7.21, 15.99], [3.24, 10.8, 15.99], [1.38, 7.21, 15.99], [0.69, 11.68, 16.79], [3.92, 8.1, 16.79], [1.62, 9.3, 17.86], [3.0, 12.88, 17.86], [0.0, 11.97, 18.66], [0.0, 8.39, 18.66], [2.31, 13.77, 18.66], [2.31, 10.18, 18.66], [0.93, 13.77, 18.66], [3.69, 10.18, 18.66], [3.0, 7.49, 19.46], [1.62, 11.07, 19.46], [3.91, 12.26, 20.54], [0.68, 8.7, 20.57], [2.32, 7.81, 21.32], [2.3, 11.37, 21.37], [0.01, 9.59, 21.38], [4.6, 13.14, 21.35], [3.25, 9.59, 21.42], [1.35, 13.14, 21.41], [0.7, 10.47, 22.18], [3.87, 14.02, 22.13], [1.73, 8.06, 23.3], [3.0, 11.71, 23.43], [0.1, 10.71, 24.12], [0.13, 7.1, 23.9], [2.32, 12.32, 24.4], [2.44, 8.87, 24.13], [0.93, 12.6, 24.39], [3.8, 8.91, 24.2], [2.87, 12.58, 25.67], [1.75, 9.69, 25.04], [3.27, 1.28, 37.67], [0.96, 1.28, 36.25], [3.27, 1.28, 34.88], [0.96, 1.28, 33.46], [3.27, 1.28, 32.04], [1.0, 1.25, 30.67], [3.34, 1.35, 29.23], [1.07, 1.19, 27.82], [3.51, 1.47, 26.48], [3.27, 6.06, 37.67], [0.96, 6.06, 36.25], [3.27, 6.06, 34.88], [0.96, 6.06, 33.46], [3.27, 6.06, 32.04], [0.97, 6.03, 30.69], [3.28, 6.09, 29.32], [0.98, 6.06, 27.86], [3.3, 6.19, 26.61], [0.96, 3.67, 37.67], [3.27, 3.67, 36.25], [0.96, 3.67, 34.88], [3.27, 3.67, 33.46], [0.96, 3.67, 32.04], [3.3, 3.69, 30.68], [1.02, 3.62, 29.25], [3.35, 3.79, 27.84], [1.08, 3.67, 26.43], [3.27, 10.84, 37.67], [0.96, 10.84, 36.25], [3.27, 10.84, 34.88], [0.96, 10.84, 33.46], [3.27, 10.84, 32.04], [0.9, 10.82, 30.69], [3.16, 10.88, 29.26], [0.8, 10.79, 27.89], [3.06, 10.61, 26.43], [0.96, 8.45, 37.67], [3.27, 8.45, 36.25], [0.96, 8.45, 34.88], [3.27, 8.45, 33.46], [0.96, 8.45, 32.04], [3.26, 8.48, 30.7], [0.94, 8.42, 29.3], [3.23, 8.44, 27.92], [0.84, 8.46, 26.48], [0.96, 13.23, 37.67], [3.27, 13.23, 36.25], [0.96, 13.23, 34.88], [3.27, 13.23, 33.46], [0.96, 13.23, 32.04], [3.26, 13.27, 30.65], [0.94, 13.17, 29.24], [3.24, 13.27, 27.8], [0.89, 13.15, 26.43]], "largest_force_eV_per_A": 0.192}, "notes_on_the_results": {"warnings": ["The joined cell has rearranged, moving an atom of O in FeBO₃ by 1.2 Å, and another search could end elsewhere.", "Relaxation hadn't settled in the joined cell (0.19 eV/Å)."]}, "run_times": ["structure search with the learned potential PET-MAD and D3 (194 atoms): 702 s on 16 vCPUs (AMD EPYC).", "r²SCAN+rVV10 potentials and edges of a bulk crystal in our DFT code (10 atoms): 12 s on 16 vCPUs (AMD EPYC).", "HSE06 band edges of a bulk crystal in our DFT code (10 atoms): 19 s on 16 vCPUs (AMD EPYC).", "r²SCAN+rVV10 relaxation of a slab in our DFT code, 9 runs (54 to 194 atoms): 110 to 4,990 s each on 16 vCPUs (AMD EPYC, Intel Xeon).", "r²SCAN+rVV10 single point of a slab in our DFT code, 2 runs (194 atoms): 723 to 1,207 s each on 60 vCPUs (AMD EPYC).", "r²SCAN+rVV10 single point of a slab in our DFT code, 3 runs (54 to 140 atoms): 101 to 245 s each on 16 vCPUs (AMD EPYC, Intel Xeon)."]}